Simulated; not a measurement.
{"solid": "CuF2", "about": "A crystal that was tested as a rival to conductors in their atomic layer deposition. It may be unstable, or no solid at these temperatures. It was relaxed from a database's structure, with no shaking. No other forms were searched, so this needn't be the lowest or the usual one.", "method": "Plane-wave PAW DFT, with no Hubbard U or spin–orbit coupling. rev-vdW-DF2 made the structures, and the other functionals are single points on those. Each energy had a search for lower electronic states, and is extrapolated to no smearing. optB88-vdW is close kin to rev-vdW-DF2, so their agreement shows little, and RPBE has no dispersion, which leaves layered and molecular crystals strained or unbound. Every functional's thermal terms come from rev-vdW-DF2's harmonic phonons (by phonopy), at a fixed volume, with no electronic, magnetic or configurational entropy. Melting, sublimation and other changes of phase are ignored.", "lab_check": "This sort of solid hasn't been checked against measurements here.", "formation_in_eV_an_atom": {"from": "solid Cu and F₂ as an ideal gas at 1 bar", "static_energy": {"rev-vdW-DF2": -1.587, "r²SCAN+rVV10": -1.871, "optB88-vdW": -1.673, "RPBE": -1.438}, "agreement_on_that": "The methods agree on the sign, and range over 0.43 eV an atom, or 26% of their mean.", "enthalpy_at_298_K": {"rev-vdW-DF2": -1.576, "r²SCAN+rVV10": -1.861, "optB88-vdW": -1.663, "RPBE": -1.427}, "free_energy_at_200_°C": {"rev-vdW-DF2": -1.322, "r²SCAN+rVV10": -1.606, "optB88-vdW": -1.408, "RPBE": -1.172}, "free_energy_at_300_°C": {"rev-vdW-DF2": -1.27, "r²SCAN+rVV10": -1.554, "optB88-vdW": -1.356, "RPBE": -1.121}, "free_energy_at_400_°C": {"rev-vdW-DF2": -1.219, "r²SCAN+rVV10": -1.503, "optB88-vdW": -1.305, "RPBE": -1.07}}, "in_rev-vdW-DF2": {"space_group": "P2_1/c (14)", "volume_in_Å³_an_atom": 11.91, "shortest_distances_in_Å": {"Cu–Cu": 3.397, "Cu–F": 1.913, "F–F": 2.707}, "structure": {"cell": {"a_Å": 3.397, "b_Å": 4.573, "c_Å": 5.34, "alpha": 90.0, "beta": 120.569, "gamma": 90.0}, "fractional_positions": "Cu 0.5000 0.0000 0.0000; Cu 0.5000 0.5000 0.5000; F 0.7433 0.7010 0.2910; F 0.2567 0.2010 0.2090; F 0.7433 0.7990 0.7910; F 0.2567 0.2990 0.7090"}, "phonons": {"atoms_in_the_supercell": 48, "highest_in_cm⁻¹_with_no_LO–TO_splitting": 510, "zero_point_energy_in_eV_an_atom": 0.047, "entropy_at_298_K_in_J/K_a_mole_of_formula_units": 78.4}}, "Kohn–Sham_gap_in_eV_on_the_k-mesh,_which_can_miss_the_band_edges_or_a_crossing": {"rev-vdW-DF2": 0.45, "r²SCAN+rVV10": 1.46, "optB88-vdW": 0.54, "RPBE": 0.63}, "moments_in_μB": {"rev-vdW-DF2": {"largest_on_an_atom": 0.6, "net_a_formula_unit": 0.0}, "r²SCAN+rVV10": {"largest_on_an_atom": 0.74, "net_a_formula_unit": 0.0}, "optB88-vdW": {"largest_on_an_atom": 0.62, "net_a_formula_unit": 0.0}, "RPBE": {"largest_on_an_atom": 0.63, "net_a_formula_unit": 0.0}}, "doubts": ["Only collinear magnetic orders that fit this cell were searched. Without a U these functionals describe such a salt's open d shells poorly."], "run_times": ["rev-vdW-DF2 relaxation of a crystal, 2 runs (6 atoms): 9 to 15 s each on 16 vCPUs (AMD EPYC).", "rev-vdW-DF2 single point, with a search for lower electronic states, 2 runs (6 atoms): 13 to 22 s each on 16 vCPUs (AMD EPYC).", "r²SCAN+rVV10 single point, with a search for lower electronic states (6 atoms): 13 s on 16 vCPUs (AMD EPYC).", "optB88-vdW single point, with a search for lower electronic states (6 atoms): 11 s on 16 vCPUs (AMD EPYC).", "RPBE single point, with a search for lower electronic states (6 atoms): 7 s on 16 vCPUs (AMD EPYC).", "rev-vdW-DF2 forces for phonopy's finite displacements, in the DFT code (48 atoms): 133 s on 16 vCPUs (AMD EPYC)."]}